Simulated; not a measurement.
{"property": "ideal tensile strength", "host": "CoAl", "host_structure": "B2", "load": "tension along [1 1 1]", "hydrostatic_pressure_GPa": -2, "series": ["The ideal strength of B2 CoAl in tension along [1 1 1], by pressure"], "definition": "The crystal is stretched along [1 1 1], which is z, with its atoms and the other five stresses relaxed. The x axis is along [1 -1 0]. The pressure, which is negative in tension, is applied first and kept. Strains are from that state, and stresses are beyond it. The ideal strength is the first peak of the true stress against the engineering strain, along a path that keeps the cell's periodicity and the symmetry that the load leaves. It is an upper bound for a crystal with no defects, and real ones usually fail far below it.", "method": "r²SCAN, PBEsol and RPBE each relaxed the crystal and followed its own path, in VASP 6.6.1 (a patched build), in a cell of 2 atoms with 6,750 k-points and Methfessel–Paxton smearing of 0.2 eV. All values are from plane waves to 600 eV and the PAW datasets Co_sv_GW and Al. Stresses were corrected for the basis's Pulay stress. An optimiser of ours relaxed whatever the load's symmetry leaves free, until what was left should change the stress by about 1% or 0.02 GPa, though a point, even the peak, can be some 6% high where the crystal is about to give way. The highest point was then nudged, within that symmetry, and relaxed again more tightly. A fall of under 2% or 0.12 GPa isn't counted as a peak. The peak is the highest calculated point, so its strain can be off by half a step, and its stress can be about 2% low. The runs had no spin. r²SCAN's path was tested near its highest stress, and further back if it was unstable there. The test took the phonons by finite displacements (Phonopy), at the 16 wavevectors of a supercell of 32 atoms with 200 k-points, and long waves in every direction from the elastic constants under that stress. It misses instabilities at other wavevectors, and any that has healed by that strain. Wavevectors are in the conventional cell's reciprocal vectors. There is no spin–orbit coupling, zero-point motion or temperature.", "known_errors": "Values of this sort haven't been checked against measurements. In a sample of cases, a finer k-mesh with less smearing moved most peaks by under 1%, but several metals' by up to 7%. Where a curve pauses, the mesh can also decide whether that pause counts as the first peak, and so change the value severalfold. Single points in a second code, our DFT code, on the same structures gave most peak stresses within 2%, and all over 1 GPa within 6%. A metal's first slope is less certain than its peak. ", "doubts": ["Some of these results are doubtful; see the notes after them."], "peak_stress_GPa": {"r2SCAN": 32.1, "PBEsol": 28.3, "RPBE": 24.5}, "agreement": "The methods span 7.6 GPa, or 27% of their mean size.", "strain_at_the_peak_percent": {"r2SCAN": 25.0, "PBEsol": 25.0, "RPBE": 25.0}, "how_the_path_ends": {"r2SCAN, PBEsol and RPBE": "The stress passes through a smooth peak."}, "earlier_instability": "In r²SCAN no tested phonon or long wave is clearly unstable at a strain of 20.0%, where the stress is 98% of its highest.", "unstrained_crystal": {"space_group": "Pm-3m (221)", "conventional_cell_to_which_the_indices_refer": {"r2SCAN": {"a_ang": 2.829}, "PBEsol": {"a_ang": 2.834}, "RPBE": {"a_ang": 2.885}}, "structure_r2SCAN": {"cell_ang": [[2.001, 1.155, 1.634], [-2.001, 1.155, 1.634], [0.0, -2.31, 1.634]], "atoms_ang": ["Co 0.000 0.000 0.000", "Al 0.000 0.000 2.450"]}}, "path_r2SCAN": {"columns": ["strain_percent", "stress_GPa", "enthalpy_meV_per_atom", "volume_change_percent", "strain_along_x_percent", "strain_along_y_percent", "the_Co–Al_bond_that_stretches_most_ang"], "rows": ["0.0 | 0.01 | 0.0 | 0.0 | 0.0 | 0.0 | 2.45", "1.0 | 3.59 | 1.2 | 0.7 | -0.2 | -0.2 | 2.475", "2.5 | 8.4 | 7.5 | 1.6 | -0.4 | -0.4 | 2.512", "5.0 | 15.1 | 28.0 | 3.2 | -0.9 | -0.9 | 2.573", "7.5 | 20.2 | 58.6 | 4.8 | -1.3 | -1.3 | 2.634", "10.0 | 24.2 | 96.7 | 6.2 | -1.7 | -1.7 | 2.695", "12.5 | 27.1 | 140.2 | 7.7 | -2.2 | -2.2 | 2.757", "15.0 | 29.1 | 187.5 | 9.1 | -2.6 | -2.6 | 2.818", "17.5 | 30.5 | 237.2 | 10.5 | -3.0 | -3.0 | 2.879", "20.0 | 31.4 | 288.4 | 11.9 | -3.4 | -3.4 | 2.94", "22.5 | 31.9 | 340.2 | 13.2 | -3.9 | -3.9 | 3.002", "25.0 | 32.1 | 392.1 | 14.5 | -4.3 | -4.3 | 3.063", "27.5 | 32.1 | 443.6 | 15.7 | -4.7 | -4.7 | 3.124", "30.0 | 31.8 | 494.4 | 16.9 | -5.2 | -5.2 | 3.185", "32.5 | 31.2 | 544.0 | 18.1 | -5.6 | -5.6 | 3.247"]}, "tests_of_stability_r2SCAN": {"columns": ["strain_percent", "lowest_phonon", "stiffness_of_the_softest_long_wave_GPa"], "rows": ["20.0 | 2.08 THz at q = (0, 0.5, 0.5) | 19.0"]}, "path_PBEsol_strain_percent_and_stress_GPa": "0.0 0.0; 1.0 3.32; 2.5 7.77; 5.0 13.8; 7.5 18.5; 10.0 22.0; 12.5 24.5; 15.0 26.2; 17.5 27.2; 20.0 27.8; 22.5 28.2; 25.0 28.3; 27.5 28.1; 30.0 27.7", "path_RPBE_strain_percent_and_stress_GPa": "0.0 -0.02; 1.0 2.93; 2.5 6.83; 5.0 12.1; 7.5 16.2; 10.0 19.2; 12.5 21.4; 15.0 22.8; 17.5 23.6; 20.0 24.2; 22.5 24.4; 25.0 24.5; 27.5 24.4; 30.0 24.0; 32.5 23.5", "at_the_highest_stress_r2SCAN": {"space_group": "R-3m (166)", "stresses_xx_yy_zz_yz_xz_xy_GPa_tension_positive": [0.0, 0.0, 32.1, 0.0, 0.0, 0.0], "bonds_in_the_cell_with_their_lengths_unstrained_and_here_ang": ["2 Co–Al: 2.45 to 3.06", "3 Co–Co: 2.83 to 3.01", "3 Al–Al: 2.83 to 3.01", "6 Co–Al: 2.45 to 2.44"], "structure": {"cell_ang": [[1.915, 1.105, 2.042], [-1.915, 1.105, 2.042], [0.0, -2.211, 2.042]], "atoms_ang": ["Co 0.000 0.000 0.000", "Al 0.000 0.000 3.063"]}}, "notes_on_the_results": {"doubts": ["At the highest stress, r²SCAN has a state with moments of up to 0.78 μB that is 21.9 meV an atom lower. On the same structure its stress is about 28.7 GPa, against 32.1 without spin.", "That order isn't included."]}, "run_times": ["r²SCAN relaxation of the crystal, in VASP, 2 runs (2 atoms): 72 to 185 s each on 16 vCPUs (AMD EPYC, Intel Xeon).", "r²SCAN relaxations along the path, in VASP (2 atoms): 565 s on 16 vCPUs (Intel Xeon).", "r²SCAN single point at the peak, and a trial of moments, in VASP (2 atoms): 141 s on 16 vCPUs (AMD EPYC).", "r²SCAN phonons and stiffness of the unstrained crystal, in VASP (32 atoms): 1,684 s on 32 vCPUs (AMD EPYC).", "r²SCAN phonons and stiffness of the strained crystal, in VASP (32 atoms): 3,743 s on 32 vCPUs (AMD EPYC).", "PBEsol relaxation of the crystal, in VASP (2 atoms): 26 s on 16 vCPUs (AMD EPYC).", "PBEsol relaxations along the path, in VASP (2 atoms): 241 s on 16 vCPUs (AMD EPYC).", "RPBE relaxation of the crystal, in VASP (2 atoms): 26 s on 16 vCPUs (Intel Xeon).", "RPBE relaxations along the path, in VASP (2 atoms): 300 s on 16 vCPUs (Intel Xeon)."]}